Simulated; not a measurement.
{"series": "Sb in place of Nb at the dislocations of Nb", "what_changes": "the dislocation", "about": "These values are gathered from the members' own records, and the series may have further members that aren't given here. A pair of members is compared in the methods that have both. The methods disagree on it if two put it in opposite orders, each by more than any stated margin, and it's otherwise too close to tell if one is within that margin. Signs are counted likewise. A percentage is null where the mean size is within the margin. Agreement between methods doesn't show that they're right.", "quantities": [{"quantity": "the binding energy at the best place found, in eV (positive for attraction)", "methods_and_checks": ["Plane-wave PAW DFT, on periodic arrays of dislocations 1 to 4 nm apart. PBEsol relaxed the structures, or RPBE those of Fe, Co and Ni, and the other methods are single points. This kind of calculation narrowly missed its check against measurements. r²SCAN gave 9 of 13 bindings within a factor of 1.5 (median error 18%), while H in Al, N in Fe, O in Ta and Ag in Al were 36 to 70% too weak. Differences between like cases had 13 of 16 signs right, but a median error of 53%, where 50% was allowed. That covers only the hosts Al, Fe, Ni, Cu, Ag, Ta and W."], "members": [{"member": "1/2⟨111⟩ edge dislocation", "PBEsol": 0.09, "r²SCAN": 0.0, "RPBE": 0.1}, {"member": "1/2⟨111⟩ screw dislocation", "note": "Its record lists doubts.", "PBEsol": -0.01, "r²SCAN": -0.01, "RPBE": 0.04}, {"member": "1/2⟨111⟩ 71° mixed dislocation", "note": "Its record lists doubts.", "PBEsol": 0.02, "r²SCAN": 0.05, "RPBE": 0.09}], "agreement": {"margin": 0.03, "all methods": {"on_each_member's_sign": {"agree": 0, "disagree": 0, "too_close_to_tell": 3}, "on_each_pair's_order": {"agree": 0, "disagree": 1, "too_close_to_tell": 2}}, "r²SCAN against PBEsol": {"on_each_member's_sign": {"agree": 0, "disagree": 0, "too_close_to_tell": 3}, "on_each_pair's_order": {"agree": 0, "disagree": 1, "too_close_to_tell": 2}, "mean_difference": -0.02, "mean_absolute_difference_as_percent_of_the_mean_size": 100.0, "mean_absolute_difference_in_changes_between_members_as_percent_of_their_mean_size": 120.0}, "RPBE against PBEsol": {"on_each_member's_sign": {"agree": 1, "disagree": 0, "too_close_to_tell": 2}, "on_each_pair's_order": {"agree": 1, "disagree": 0, "too_close_to_tell": 2}, "mean_difference": 0.0433, "mean_absolute_difference_as_percent_of_the_mean_size": 108.3, "mean_absolute_difference_in_changes_between_members_as_percent_of_their_mean_size": 60.0}}}]}